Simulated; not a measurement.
{"series": "Reactions with SiHCl in the gas: insertion, at a precursor's Br", "what_changes": "the precursor, which may be a fragment of one or the product of its earlier exchanges, and may never have been made", "about": "These values are gathered from the members' own records, and the series may have further members that aren't given here. A pair of members is compared in the methods that have both. The methods disagree on it if two put it in opposite orders, each by more than any stated margin, and it's otherwise too close to tell if one is within that margin. Signs are counted likewise. A percentage is null where the mean size is within the margin. Agreement between methods doesn't show that they're right.", "quantities": [{"quantity": "the reaction's enthalpy at 298 K, in kJ/mol", "methods_and_checks": ["Single points in def2-TZVPD in PySCF, on ωB97X-D3(BJ) structures (or in a few cases ωB97X-V's) that the learned potential OrbMol-v2 proposed, with harmonic thermal terms. Each is one reaction of free molecules in the gas, which was listed by rule, and the pair may react faster in another way. Against measurements on small molecules, ωB97M-V missed three of our five marks. Its reaction enthalpies are off by 7 kJ/mol on average (8%) in 27 cases with no transition metal, which passed, and by 20 (24%) in 14 with one, which missed. Its 16 rates of abstraction are off threefold on average, which passed. Its 12 other rates are off twentyfold, and their changes between like cases by 106%, which missed. The worst are its only two of transition metals: Ti(NMe2)4 with NH3 is ten million times too slow, for no known reason, and Fe(CO)4 with H2, which changes spin, 20,000 times too fast. Its 20 activation energies are off by 7 kJ/mol (42%), which missed. In that order CCSD(T), which lacks that Ti case, is off by 6%, 16%, elevenfold, eightfold and 21%. Four more cases have no calculated rate. Nearly all the rates are of silanes and germanes, and none is of Mo, W, Ru, Rh or Ir, nor of an exchange between centres, a silylation, an addition to an oxo or a transfer of O."], "members": [{"member": "BBr3 + SiHCl → BBr2SiHBrCl", "note": "Its own record has doubts.", "ωB97M-V": -195.5, "PW6B95-D3(BJ)": -204.5, "PBE0-D3(BJ)": -218.3, "r²SCAN-D4": -221.2}, {"member": "MoO2Br2 + SiHCl → MoO2(SiHBrCl)Br", "note": "Its own record has doubts.", "ωB97M-V": -157.3, "PW6B95-D3(BJ)": -161.3, "PBE0-D3(BJ)": -174.1, "r²SCAN-D4": -167.5}, {"member": "ScBr3 + SiHCl → Sc(SiHBrCl)Br2", "note": "Its own record has doubts. ", "ωB97M-V": -128.3, "PW6B95-D3(BJ)": -139.9, "PBE0-D3(BJ)": -150.2, "r²SCAN-D4": -149.3}, {"member": "SiBr4 + SiHCl → SiHBrClSiBr3", "note": "Its own record has doubts.", "ωB97M-V": -190.8, "PW6B95-D3(BJ)": -204.5, "PBE0-D3(BJ)": -220.6, "r²SCAN-D4": -220.9}, {"member": "TaBr5 + SiHCl → Ta(SiHBrCl)Br4", "note": "Its own record has doubts.", "ωB97M-V": -175.2, "PW6B95-D3(BJ)": -186.2, "PBE0-D3(BJ)": -193.1, "r²SCAN-D4": -183.7}, {"member": "TiBr4 + SiHCl → Ti(SiHBrCl)Br3", "note": "Its own record has doubts.", "ωB97M-V": -127.1, "PW6B95-D3(BJ)": -126.1, "PBE0-D3(BJ)": -137.5, "r²SCAN-D4": -124.8}, {"member": "WBr5 + SiHCl → W(SiHBrCl)Br4", "note": "Its own record has doubts.", "ωB97M-V": -221.9, "PW6B95-D3(BJ)": -228.9, "PBE0-D3(BJ)": -236.6, "r²SCAN-D4": -225.6}], "agreement": {"margin": 4.0, "all methods": {"on_each_member's_sign": {"agree": 7, "disagree": 0}, "on_each_pair's_order": {"agree": 19, "disagree": 0, "too_close_to_tell": 2}}, "PW6B95-D3(BJ) against ωB97M-V": {"on_each_member's_sign": {"agree": 7, "disagree": 0}, "on_each_pair's_order": {"agree": 19, "disagree": 0, "too_close_to_tell": 2}, "mean_difference": -7.9, "mean_absolute_difference_as_percent_of_the_mean_size": 4.8, "mean_absolute_difference_in_changes_between_members_as_percent_of_their_mean_size": 14.0}, "PBE0-D3(BJ) against ωB97M-V": {"on_each_member's_sign": {"agree": 7, "disagree": 0}, "on_each_pair's_order": {"agree": 19, "disagree": 0, "too_close_to_tell": 2}, "mean_difference": -19.2, "mean_absolute_difference_as_percent_of_the_mean_size": 11.2, "mean_absolute_difference_in_changes_between_members_as_percent_of_their_mean_size": 17.6}, "r²SCAN-D4 against ωB97M-V": {"on_each_member's_sign": {"agree": 7, "disagree": 0}, "on_each_pair's_order": {"agree": 19, "disagree": 0, "too_close_to_tell": 2}, "mean_difference": -13.8, "mean_absolute_difference_as_percent_of_the_mean_size": 8.5, "mean_absolute_difference_in_changes_between_members_as_percent_of_their_mean_size": 34.0}}}, {"quantity": "the enthalpy of the fastest path's highest saddle over the free reactants at 298 K, in kJ/mol", "methods_and_checks": ["Single points in def2-TZVPD in PySCF, on ωB97X-D3(BJ) structures (or in a few cases ωB97X-V's) that the learned potential OrbMol-v2 proposed, with harmonic thermal terms. Each is one reaction of free molecules in the gas, which was listed by rule, and the pair may react faster in another way. Against measurements on small molecules, ωB97M-V missed three of our five marks. Its reaction enthalpies are off by 7 kJ/mol on average (8%) in 27 cases with no transition metal, which passed, and by 20 (24%) in 14 with one, which missed. Its 16 rates of abstraction are off threefold on average, which passed. Its 12 other rates are off twentyfold, and their changes between like cases by 106%, which missed. The worst are its only two of transition metals: Ti(NMe2)4 with NH3 is ten million times too slow, for no known reason, and Fe(CO)4 with H2, which changes spin, 20,000 times too fast. Its 20 activation energies are off by 7 kJ/mol (42%), which missed. In that order CCSD(T), which lacks that Ti case, is off by 6%, 16%, elevenfold, eightfold and 21%. Four more cases have no calculated rate. Nearly all the rates are of silanes and germanes, and none is of Mo, W, Ru, Rh or Ir, nor of an exchange between centres, a silylation, an addition to an oxo or a transfer of O."], "members": [{"member": "MoO2Br2 + SiHCl → MoO2(SiHBrCl)Br", "note": "Its own record has doubts.", "ωB97M-V": -146.6, "PW6B95-D3(BJ)": -154.3, "PBE0-D3(BJ)": -164.3, "r²SCAN-D4": -157.9}, {"member": "SiBr4 + SiHCl → SiHBrClSiBr3", "note": "Its own record has doubts.", "ωB97M-V": 9.0, "PW6B95-D3(BJ)": -7.7, "PBE0-D3(BJ)": -16.2, "r²SCAN-D4": -12.9}], "agreement": {"margin": 4.0, "all methods": {"on_each_member's_sign": {"agree": 1, "disagree": 1}, "on_each_pair's_order": {"agree": 1, "disagree": 0}}, "PW6B95-D3(BJ) against ωB97M-V": {"on_each_member's_sign": {"agree": 1, "disagree": 1}, "on_each_pair's_order": {"agree": 1, "disagree": 0}, "mean_difference": -12.2, "mean_absolute_difference_as_percent_of_the_mean_size": 15.7, "mean_absolute_difference_in_changes_between_members_as_percent_of_their_mean_size": 5.8}, "PBE0-D3(BJ) against ωB97M-V": {"on_each_member's_sign": {"agree": 1, "disagree": 1}, "on_each_pair's_order": {"agree": 1, "disagree": 0}, "mean_difference": -21.5, "mean_absolute_difference_as_percent_of_the_mean_size": 27.6, "mean_absolute_difference_in_changes_between_members_as_percent_of_their_mean_size": 4.8}, "r²SCAN-D4 against ωB97M-V": {"on_each_member's_sign": {"agree": 1, "disagree": 1}, "on_each_pair's_order": {"agree": 1, "disagree": 0}, "mean_difference": -16.6, "mean_absolute_difference_as_percent_of_the_mean_size": 21.3, "mean_absolute_difference_in_changes_between_members_as_percent_of_their_mean_size": 6.8}}}]}